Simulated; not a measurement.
{"formula": "La2W3Si4", "space_group": "P2_1/c", "property": "Bader charges", "method": {"name": "r²SCAN, with Bader's analysis of the density", "program": "our DFT code", "known_error": "In our tests on over 100 crystals, our DFT code's and VASP's mean charges of an element differed by 0.01 e in the median, and by about 0.3 e at most, in perchlorates, where our DFT code's match a calculation with all the electrons."}, "notes": ["Sites are numbered by element in the order of the structure's list, and are given only where an element's atoms differ by 0.05 e or more.", "A Bader charge is not an oxidation state: in a salt it's usually smaller, and in an alloy it also counts how the atoms share the space.", "Our own script averages the atoms' charges, and gives any maximum of the density on a bond between two like atoms of a non-metal or metalloid to those atoms.", "Electrons between the atoms, as in an electride, count as an atom's unless the density has a maximum there.", "The values leave out spin–orbit coupling."], "structure": {"cell": {"a": 6.997, "b": 7.051, "c": 6.986, "beta": 109.2}, "sites": [["La", "4e", 0.3169, 0.1649, 0.4416], ["W", "2a", 0, 0, 0], ["W", "4e", 0.2365, 0.6574, 0.2486], ["Si", "4e", 0.0074, 0.6341, 0.8734], ["Si", "4e", 0.3965, 0.5539, 0.6214]], "relaxed_in": "r²SCAN", "starting_structure": "a guess, made by putting other elements into a known structure and scaling its cell"}, "values": {"mean_charges_e": {"La": 1.28, "W": 0.18, "Si": -0.77}, "charges_of_unlike_sites_e": {"W1": 0.3, "W2": 0.12, "Si1": -0.68, "Si2": -0.87}, "mean_basin_volumes_Å3": {"La": 19.4, "W": 18.2, "Si": 17.3}}, "ground_state": {"method": "r²SCAN", "program": "our DFT code", "energy_above_hull_meV_per_atom": 143, "magnetic_order": "none"}, "run_times": {"this_property": ["Our DFT code, r²SCAN single point with Bader charges (18 atoms, 280 k-points): 18 s on 16 vCPUs (AMD EPYC)."]}}